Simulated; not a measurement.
{"material": "P6₃/mmc NiSb(10-10) on P3₁21 GeO₂(10-10)", "family": "metals on semiconductors and insulators", "design": {"substrate": "GeO2 P3_121", "film": "NiSb", "fit": 1}, "method": "One abrupt interface between two stoichiometric slabs in vacuum, at 0 K, with the film strained to the substrate. Indices are on the axes of each space group's standard setting. Each crystal was relaxed beforehand in r²SCAN+rVV10 in VASP. The learned potential PET-MAD ranked its faces and endings, and with D3 chose the arrangement, and but for magnetic metals and some other magnets set the film's thinning and inner displacements and each slab's far face, which DFT holds as they are. r²SCAN+rVV10 in our DFT code (PAW, 480 eV, dipole correction) relaxed up to 6 Å on each side of the interface, and the same atoms of each slab alone, for up to three pairs of endings. The values are those of the pair whose joined cell has the lowest energy in that DFT, once their unlike far faces are allowed for. The joined cells have the same atoms, and what one far face costs more than another is taken from single points of the same method, on slabs as wide as one repeat of the ending, which have those far faces, as the potential relaxed them, under the same top. Band edges are those of the unstrained bulk crystals in HSE06, plus any spin–orbit shift, lined up by the atoms' potentials in each slab's middle, and followed to the interface along any field there. The spin–orbit shifts of GeO₂ are from r²SCAN in VASP.", "check_against_measurements": {"summary": "The barriers were compared with published measurements on 249 pairs, whatever face was measured and with a pair's two barriers related by its measured gap, and were 0.45 eV off for electrons and 0.53 for holes (root mean square), with the largest misses on wide gaps. Their differences between two substrates under one metal beat predicting none, though for electrons only narrowly without the gaps of over 5 eV, but those between two metals on one substrate didn't: they were 0.44 eV off against 0.38, though 70% of those measured at 0.2 eV or more had the right sign. The works were compared with those of 62 pairs, mostly from liquid drops on ceramics or glass and then raised by 28% (the median by which the solid metals' calculated surface energies exceed their liquids' measured surface tensions), and were 0.76 J/m² too high on average, most of all on nitrides, SiC and diamond, and their differences were worse than predicting none (1.04 against 0.54 J/m²). The dipole is unchecked. Where two metals' barriers were calculated to differ by 0.65 eV or more, the measured difference was typically a third of that, so a ranking of metals is the calculation's, and may not hold in real contacts. The 25 electron barriers that were calculated at 0.6 eV or less, with 1.5 eV or more for holes, were 0.5 eV too low on average. About a fifth of the library was added after this comparison: most of its magnets, ordered alloys and semimetals, every crystal of over 24 atoms, and those with Pr, Nd or a noble gas. Eleven electron barriers with those metals, seven of them Cr's, were then 0.77 eV off, or 0.43 without Cr on BN, which was 2.2 eV too low. Three more were stopped unfinished.", "properties": {"electron barrier": {"bar": "missed, with an error in a change of substrate of 0.63 eV, against a bar of 0.40 and 1.31 for predicting no change", "least_change_taken_as_resolved": "0.65 eV"}, "hole barrier": {"bar": "missed, with an error in a change of substrate of 0.80 eV, against a bar of 0.40 and 1.71 for predicting no change", "least_change_taken_as_resolved": "0.8 eV"}}, "failed": {"a barrier's change between two metals on one substrate": "an error of 0.44 eV, against a bar of 0.40 and 0.38 for predicting no change", "work of separation": "an error in a change of 1.04 J/m², against a bar of 0.45 and 0.54 for predicting no change"}}, "known_limit": "Against measurements of liquid metals on crystals with a gap, this method's works of separation did worse than predicting no change. They are those of ideal, clean faces, and can be many times the measured ones, above all on diamond, SiC and nitrides.", "warnings": ["Nothing tests how far the two crystals would react in time, or whether this interface could be grown. Other faces, endings or oxygen contents can give very different values."], "caution": "Some of these results are doubtful; see the notes after them.", "substrate": {"formula": "GeO2", "space_group": "P3_121", "lattice_lengths_A": [4.927, 4.927, 5.651], "face": "(10-10)", "cells_in_the_ending": 1, "outer_planes_before_relaxing": "O, Ge at 0.4 Å, O at 0.7 Å, O at 1.7 Å", "on_the_relaxed_bare_face": "each element's outermost atom lies at a depth of 0.0 Å for O and 0.9 Å for Ge", "hse06_gap_eV": 5.43, "r2scan_rvv10_gap_without_spin_orbit_coupling_eV": 4.14, "spin_orbit_coupling_included": true, "bare_ionisation_energy_eV": 9.7, "bare_electron_affinity_eV": 4.27}, "film": {"formula": "NiSb", "space_group": "P6_3/mmc", "lattice_lengths_A": [3.915, 3.915, 5.102], "face": "(10-10)", "cells_in_the_ending": 1, "outer_planes_before_relaxing": "Sb, Ni₂ at 1.1 Å, Sb at 2.3 Å", "on_the_relaxed_bare_face": "each element's outermost atom lies at a depth of 0.0 Å for Sb and 1.2 Å for Ni", "note": "The lattice lengths are the unstrained crystal's, and the bare levels the strained film's.", "bare_work_function_eV": 4.66}, "fit": "3 cells of NiSb(10-10) on 2 of GeO₂(10-10), with [0001] along [1-210], in 55.7 Å² and 138 atoms; the film is strained by −3.4% and −3.8% in the plane and +3.6% along its normal", "values": {"electron_barrier_eV": 1.46, "hole_barrier_eV": 3.97, "work_of_separation_J_per_m2": 0.45, "shortest_distance_across_A": 1.97, "interface_dipole_eV": -1.06}, "standard_errors": {}, "definitions": {"electron_barrier_eV": "The substrate's conduction edge less the Fermi level.", "hole_barrier_eV": "The Fermi level less the substrate's valence edge.", "work_of_separation_J_per_m2": "The energy to part the interface into two relaxed slabs, with the film still strained.", "shortest_distance_across_A": "The shortest distance between an atom of the substrate and one of the film.", "interface_dipole_eV": "How far joining raises the film's levels against the substrate's, from where a common vacuum level puts them."}, "search": ["the learned potential PET-MAD, with D3's dispersion, relaxed 32 placings of 2 pairs of endings, and has a work of separation of 0.52 J/m² for this one", "GeO₂ ends, before relaxing and in one cell of its face, in O, Ge at 0.4 Å, O at 0.7 Å, O at 1.7 Å", "NiSb ends, before relaxing and in one cell of its face, in Sb, Ni₂ at 1.1 Å, Sb at 2.3 Å"], "other_endings": null, "bonding": "shortest distance across 1.97 Å (Sb–O, the film's atom first); contacts within 1.17 times their covalent radii and 0.7 Å of both atoms' shortest: Sb–O 1.8 per nm² at 1.97 Å, Ni–O 3.6 per nm² at 1.99–2.03 Å, Ni–Ge 1.8 per nm² at 2.35 Å, Sb–Ge 1.8 per nm² at 2.60 Å", "structure": {"cell_A": [[4.927, 0.0, 0.0], [0.0, 11.301, 0.0], [0.0, 0.0, 48.0]], "symbols": "O O Ge Ge O O O Ge O O O Ge Ge O O O Ge O O O Ge Ge O O O Ge O O O Ge Ge O O O Ge O O O Ge Ge O O O Ge O O O Ge Ge O O O Ge O O O Ge Ge O O O Ge O O O Ge Ge O O O Ge O O O Ge Ge O O O Ge O O O Ge Ge O O O Ge O Sb Ni Ni Sb Sb Ni Ni Sb Sb Ni Ni Sb Sb Ni Ni Sb Sb Ni Ni Sb Sb Ni Ni Sb Sb Ni Ni Sb Sb Ni Ni Sb Sb Ni Ni Sb Sb Ni Ni Sb Sb Ni Ni Sb Sb Ni Ni Sb", "substrate_atoms": 90, "positions_from_the_learned_potential_A": [[1.28, 1.76, 6.7], [1.88, 4.44, 7.1], [3.36, 4.08, 7.84], [1.12, 0.38, 7.58], [4.4, 5.41, 7.95], [3.79, 2.59, 8.53], [1.83, 0.46, 9.26], [2.71, 1.86, 9.75], [1.73, 3.27, 10.11], [3.75, 1.38, 11.06], [4.37, 4.26, 11.42], [1.1, 3.77, 11.67], [3.56, 0.0, 12.12], [1.91, 5.16, 12.35], [1.3, 2.37, 12.7], [4.19, 0.49, 13.67], [0.26, 1.88, 14.02], [4.19, 3.28, 14.37], [1.3, 1.4, 15.34], [1.91, 4.26, 15.69], [3.56, 3.77, 15.93], [1.1, 0.0, 16.38], [4.37, 5.16, 16.62], [3.76, 2.37, 16.97], [1.73, 0.49, 17.94], [2.73, 1.88, 18.29], [1.73, 3.28, 18.64], [3.76, 1.4, 19.61], [4.37, 4.26, 19.96], [1.1, 3.77, 20.19], [3.56, 0.0, 20.65], [1.91, 5.16, 20.88], [1.3, 2.37, 21.24], [4.19, 0.47, 22.21], [0.27, 1.85, 22.53], [4.21, 3.27, 22.86], [1.29, 1.36, 23.86], [1.91, 4.19, 24.25], [3.59, 3.77, 24.4], [1.17, 0.0, 24.95], [4.4, 5.16, 25.1], [3.83, 2.39, 25.44], [1.76, 0.66, 26.49], [3.1, 1.74, 26.88], [2.57, 3.02, 28.0], [1.28, 7.41, 6.7], [1.88, 10.09, 7.1], [3.36, 9.73, 7.84], [1.12, 6.03, 7.58], [4.4, 11.06, 7.95], [3.79, 8.24, 8.53], [1.83, 6.11, 9.26], [2.71, 7.51, 9.75], [1.73, 8.92, 10.11], [3.75, 7.03, 11.06], [4.37, 9.92, 11.42], [1.1, 9.42, 11.67], [3.56, 5.65, 12.12], [1.91, 10.81, 12.35], [1.3, 8.02, 12.7], [4.19, 6.14, 13.67], [0.26, 7.53, 14.02], [4.19, 8.93, 14.37], [1.3, 7.05, 15.34], [1.91, 9.91, 15.69], [3.56, 9.42, 15.93], [1.1, 5.65, 16.38], [4.37, 10.81, 16.62], [3.76, 8.02, 16.97], [1.73, 6.14, 17.94], [2.73, 7.53, 18.29], [1.73, 8.93, 18.64], [3.76, 7.05, 19.61], [4.37, 9.91, 19.96], [1.1, 9.42, 20.19], [3.56, 5.65, 20.65], [1.91, 10.81, 20.88], [1.3, 8.02, 21.24], [4.19, 6.15, 22.21], [0.29, 7.52, 22.56], [4.27, 8.89, 23.1], [1.36, 7.01, 23.85], [2.03, 9.93, 24.33], [3.64, 9.34, 24.66], [1.14, 5.63, 24.87], [4.48, 10.74, 25.34], [3.69, 7.99, 25.77], [1.76, 5.99, 26.46], [2.62, 7.43, 27.1], [1.41, 8.76, 27.04], [2.5, 10.59, 41.3], [1.29, 1.17, 40.03], [3.71, 1.17, 40.03], [0.04, 3.06, 38.98], [2.5, 1.17, 37.81], [1.26, 3.06, 36.63], [3.74, 3.06, 36.63], [0.04, 1.17, 35.42], [2.5, 10.59, 34.35], [1.28, 1.19, 33.14], [3.76, 1.2, 33.15], [0.09, 3.08, 31.84], [2.58, 1.17, 30.88], [1.28, 10.63, 29.85], [3.76, 10.52, 29.8], [4.92, 1.04, 28.59], [2.5, 3.06, 41.3], [1.29, 4.94, 40.03], [3.71, 4.94, 40.03], [0.04, 6.82, 38.98], [2.5, 4.94, 37.81], [1.26, 6.82, 36.63], [3.74, 6.82, 36.63], [0.04, 4.94, 35.42], [2.5, 3.06, 34.35], [1.27, 4.95, 33.11], [3.72, 4.93, 33.1], [4.9, 6.82, 31.93], [2.52, 4.99, 30.74], [1.28, 3.01, 29.5], [3.74, 3.09, 29.65], [0.05, 4.99, 28.39], [2.5, 6.82, 41.3], [1.29, 8.71, 40.03], [3.71, 8.71, 40.03], [0.04, 10.59, 38.98], [2.5, 8.71, 37.81], [1.26, 10.59, 36.63], [3.74, 10.59, 36.63], [0.04, 8.71, 35.42], [2.5, 6.83, 34.35], [1.26, 8.69, 33.17], [3.72, 8.7, 33.16], [0.04, 10.59, 32.04], [2.47, 8.67, 30.87], [1.17, 6.8, 29.77], [3.6, 6.93, 29.15], [0.19, 8.78, 28.58]], "relaxed_positions_A": [[1.28, 1.76, 6.7], [1.88, 4.44, 7.1], [3.36, 4.08, 7.84], [1.12, 0.38, 7.58], [4.4, 5.41, 7.95], [3.79, 2.59, 8.53], [1.83, 0.46, 9.26], [2.71, 1.86, 9.75], [1.73, 3.27, 10.11], [3.75, 1.38, 11.06], [4.37, 4.26, 11.42], [1.1, 3.77, 11.67], [3.56, 0.0, 12.12], [1.91, 5.16, 12.35], [1.3, 2.37, 12.7], [4.19, 0.49, 13.67], [0.26, 1.88, 14.02], [4.19, 3.28, 14.37], [1.3, 1.4, 15.34], [1.91, 4.26, 15.69], [3.56, 3.77, 15.93], [1.1, 0.0, 16.38], [4.37, 5.16, 16.62], [3.76, 2.37, 16.97], [1.73, 0.49, 17.94], [2.73, 1.88, 18.29], [1.73, 3.28, 18.64], [3.76, 1.4, 19.61], [4.37, 4.26, 19.96], [1.1, 3.77, 20.19], [3.56, 0.0, 20.65], [1.91, 5.16, 20.88], [1.3, 2.37, 21.24], [4.2, 0.47, 22.2], [0.27, 1.86, 22.54], [4.2, 3.26, 22.85], [1.3, 1.35, 23.85], [1.92, 4.2, 24.2], [3.59, 3.78, 24.39], [1.17, -0.0, 24.95], [4.4, 5.19, 25.04], [3.83, 2.41, 25.44], [1.75, 0.68, 26.47], [3.11, 1.74, 26.9], [2.55, 3.03, 28.0], [1.28, 7.41, 6.7], [1.88, 10.09, 7.1], [3.36, 9.73, 7.84], [1.12, 6.03, 7.58], [4.4, 11.06, 7.95], [3.79, 8.24, 8.53], [1.83, 6.11, 9.26], [2.71, 7.51, 9.75], [1.73, 8.92, 10.11], [3.75, 7.03, 11.06], [4.37, 9.92, 11.42], [1.1, 9.42, 11.67], [3.56, 5.65, 12.12], [1.91, 10.81, 12.35], [1.3, 8.02, 12.7], [4.19, 6.14, 13.67], [0.26, 7.53, 14.02], [4.19, 8.93, 14.37], [1.3, 7.05, 15.34], [1.91, 9.91, 15.69], [3.56, 9.42, 15.93], [1.1, 5.65, 16.38], [4.37, 10.81, 16.62], [3.76, 8.02, 16.97], [1.73, 6.14, 17.94], [2.73, 7.53, 18.29], [1.73, 8.93, 18.64], [3.76, 7.05, 19.61], [4.37, 9.91, 19.96], [1.1, 9.42, 20.19], [3.56, 5.65, 20.65], [1.91, 10.81, 20.88], [1.3, 8.02, 21.24], [4.2, 6.15, 22.19], [0.29, 7.53, 22.58], [4.26, 8.88, 23.09], [1.38, 7.02, 23.84], [2.03, 9.93, 24.31], [3.63, 9.32, 24.66], [1.16, 5.64, 24.87], [4.48, 10.74, 25.31], [3.71, 7.97, 25.76], [1.8, 5.97, 26.45], [2.65, 7.42, 27.12], [1.43, 8.73, 27.0], [2.48, 10.59, 41.31], [1.27, 1.17, 40.04], [3.69, 1.17, 40.04], [0.02, 3.05, 38.99], [2.49, 1.17, 37.82], [1.25, 3.05, 36.64], [3.72, 3.05, 36.64], [0.02, 1.17, 35.43], [2.48, 10.59, 34.36], [1.26, 1.18, 33.16], [3.74, 1.21, 33.15], [0.08, 3.07, 31.85], [2.56, 1.17, 30.89], [1.28, 10.62, 29.85], [3.76, 10.52, 29.79], [4.94, 1.04, 28.6], [2.48, 3.05, 41.31], [1.27, 4.94, 40.04], [3.69, 4.94, 40.04], [0.02, 6.82, 38.99], [2.49, 4.94, 37.82], [1.25, 6.82, 36.64], [3.72, 6.82, 36.64], [0.02, 4.94, 35.43], [2.48, 3.06, 34.36], [1.25, 4.96, 33.11], [3.71, 4.92, 33.09], [4.88, 6.82, 31.89], [2.52, 4.98, 30.74], [1.26, 3.04, 29.53], [3.73, 3.07, 29.65], [0.01, 4.97, 28.36], [2.48, 6.82, 41.31], [1.27, 8.7, 40.04], [3.69, 8.7, 40.04], [0.02, 10.59, 38.99], [2.49, 8.71, 37.82], [1.25, 10.59, 36.64], [3.72, 10.59, 36.64], [0.02, 8.71, 35.43], [2.48, 6.82, 34.36], [1.25, 8.67, 33.15], [3.7, 8.69, 33.17], [0.03, 10.58, 32.01], [2.48, 8.66, 30.85], [1.19, 6.8, 29.72], [3.64, 6.93, 29.2], [0.19, 8.82, 28.53]], "largest_force_eV_per_A": 0.052}, "notes_on_the_results": {"warnings": ["Alone, the slab of GeO₂ has states deep in its gap, as a face that isn't fully reconstructed does. Its bare levels, the dipole and the work may therefore be far from a real surface's, and so may the line-up where the crystals hardly bond.", "Alone, the slab of GeO₂ has rearranged, moving an atom of Ge by 1.6 Å. Its bare levels are that slab's, and the work is measured against it.", "The comparison with measurements ranked the pairs of endings by their works of separation less the learned potential's costs of cutting their faces, and wasn't repeated with this ranking."], "why_null": "Values of other_endings that aren't known to be sound are left out."}, "run_times": ["structure search with the learned potential PET-MAD and D3 (138 atoms): 510 s on 16 vCPUs (AMD EPYC).", "r²SCAN+rVV10 potentials and edges of a bulk crystal in our DFT code (9 atoms): 4 s on 16 vCPUs (AMD EPYC).", "HSE06 band edges of a bulk crystal in our DFT code (9 atoms): 9 s on 16 vCPUs (AMD EPYC).", "r²SCAN+rVV10 relaxation of a slab in our DFT code, 5 runs (48 to 138 atoms): 48 to 581 s each on 16 vCPUs (AMD EPYC).", "r²SCAN+rVV10 single point of a slab in our DFT code, 2 runs (138 atoms): 213 to 406 s each on 60 vCPUs (AMD EPYC, Intel Xeon).", "r²SCAN+rVV10 single point of a slab in our DFT code, 3 runs (48 to 90 atoms): 98 to 147 s each on 16 vCPUs (AMD EPYC).", "r²SCAN+rVV10 single points of two or three slabs that differ in their far faces, for the ranking, in our DFT code (45 to 54 atoms): 182 s on 16 vCPUs (Intel Xeon).", "HSE06 band edges of GeO₂, at listed points and over the zone, in our DFT code (9 atoms): 12 s on 16 vCPUs (Intel Xeon)."]}